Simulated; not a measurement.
{"series": "Adsorption of the compounds MCl4 on bare amorphous Al₂O₃", "what_changes": "the central atom M", "about": "These values are gathered from the members' own records, and the series may have further members that aren't given here. A pair of members is compared in the methods that have both. The methods disagree on it if two put it in opposite orders, each by more than any stated margin, and it's otherwise too close to tell if one is within that margin. Signs are counted likewise. A percentage is null where the mean size is within the margin. Agreement between methods doesn't show that they're right.", "quantities": [{"quantity": "adsorption energy, in eV", "methods_and_checks": ["Plane-wave PAW DFT, with one adsorbate in a periodic slab's cell. A learned potential proposed the poses, r²SCAN+rVV10 relaxed the best, and the other functionals took its lowest structure, which they relaxed again on metals and left as it was elsewhere, so another form may be lower in them. Each value is for the lowest structure found in which the adsorbate stays whole, counted from the clean slab and the free adsorbate, and is negative for binding. A member that reacted in every start, or in effect in its lowest structure, is missing. Reactions weren't searched for and no barrier was calculated, so a member with no remark on a lower product may be only metastable too. Members can also differ in their cell, as each one's coverage shows, and unlike surfaces in their slab's thickness and in how fully they're ended."], "members": [{"member": "SiCl4", "note": "0.9 per nm²; Cl partly bonded to the surface's Al at 2.75 Å; the search also met a lower product of a reaction, at -3.03 eV in r²SCAN+rVV10; its class is unchecked against measurements. ", "r²SCAN+rVV10": -0.65, "rev-vdW-DF2": -0.56, "RPBE-D3": -0.53, "HSE06-D3": -0.8, "ωB97M-V": -0.71}, {"member": "TiCl4", "note": "0.9 per nm²; Ti bonded to the surface's O at 1.98 Å; the search also met a lower product of a reaction, at -3.07 eV in r²SCAN+rVV10; its class is unchecked against measurements. ", "r²SCAN+rVV10": -2.5, "rev-vdW-DF2": -2.19, "RPBE-D3": -1.96, "HSE06-D3": -2.68, "ωB97M-V": -2.47}, {"member": "ZrCl4", "note": "0.9 per nm²; Zr bonded to the surface's O at 2.15 Å; the search also met a lower product of a reaction, at -3.21 eV in r²SCAN+rVV10; its class is unchecked against measurements. ", "r²SCAN+rVV10": -3.1, "rev-vdW-DF2": -2.76, "RPBE-D3": -2.48, "HSE06-D3": -3.28, "ωB97M-V": -3.16}, {"member": "HfCl4", "note": "0.9 per nm²; Hf bonded to the surface's O at 2.13 Å; the search also met a lower product of a reaction, at -3.25 eV in r²SCAN+rVV10; its class is unchecked against measurements. ", "r²SCAN+rVV10": -3.08, "rev-vdW-DF2": -2.72, "RPBE-D3": -2.42, "HSE06-D3": -3.25, "ωB97M-V": -3.14}], "agreement": {"margin": 0.05, "all methods": {"on_each_member's_sign": {"agree": 4, "disagree": 0}, "on_each_pair's_order": {"agree": 5, "disagree": 0, "too_close_to_tell": 1}}, "rev-vdW-DF2 against r²SCAN+rVV10": {"on_each_member's_sign": {"agree": 4, "disagree": 0}, "on_each_pair's_order": {"agree": 5, "disagree": 0, "too_close_to_tell": 1}, "mean_difference": 0.275, "mean_absolute_difference_as_percent_of_the_mean_size": 11.8, "mean_absolute_difference_in_changes_between_members_as_percent_of_their_mean_size": 10.6}, "RPBE-D3 against r²SCAN+rVV10": {"on_each_member's_sign": {"agree": 4, "disagree": 0}, "on_each_pair's_order": {"agree": 5, "disagree": 0, "too_close_to_tell": 1}, "mean_difference": 0.485, "mean_absolute_difference_as_percent_of_the_mean_size": 20.8, "mean_absolute_difference_in_changes_between_members_as_percent_of_their_mean_size": 21.4}, "HSE06-D3 against r²SCAN+rVV10": {"on_each_member's_sign": {"agree": 4, "disagree": 0}, "on_each_pair's_order": {"agree": 5, "disagree": 0, "too_close_to_tell": 1}, "mean_difference": -0.17, "mean_absolute_difference_as_percent_of_the_mean_size": 7.3, "mean_absolute_difference_in_changes_between_members_as_percent_of_their_mean_size": 1.3}, "ωB97M-V against r²SCAN+rVV10": {"on_each_member's_sign": {"agree": 4, "disagree": 0}, "on_each_pair's_order": {"agree": 5, "disagree": 0, "too_close_to_tell": 1}, "mean_difference": -0.0375, "mean_absolute_difference_as_percent_of_the_mean_size": 2.3, "mean_absolute_difference_in_changes_between_members_as_percent_of_their_mean_size": 3.4}}}]}